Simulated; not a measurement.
{"series": "Diffusion of the Al interstitial along grain boundaries of IrAl (CsCl type)", "what_changes": "the boundary", "about": "These values are gathered from the members' own records, and the series may have further members that aren't given here. A pair of members is compared in the methods that have both. The methods disagree on it if two put it in opposite orders, each by more than any stated margin, and it's otherwise too close to tell if one is within that margin. Signs are counted likewise. A percentage is null where the mean size is within the margin. Agreement between methods doesn't show that they're right.", "quantities": [{"quantity": "migration barrier in the easiest direction, in eV", "methods_and_checks": ["r²SCAN forms and saddles in the DFT code, from a learned potential's search, with the other methods as single points on those structures, scaled to their own lattices. They're at 0 K, with one defect in a small periodic cell. Each migration barrier counts from the lowest state in its own cell, so a boundary that binds the mover can have a higher one than the crystal and still carry more. A migration barrier leaves out the cost of forming the defect. Antisites weren't sought beside a guest, while one of the host's own defects stands for any small group that was found with that atom less or more. Too few measurements could be compared to pass or fail our migration barriers in conducting compounds. The mean error of r²SCAN was 1.56 eV for 3 loosely measured activation energies of guests in films of TiN (205% of their size, with all of ours too high). Such measurements disagree widely, and a film may have open gaps between its grains."], "members": [{"member": "Σ3 (112)[1-10] symmetric tilt boundary", "r²SCAN": 0.94, "PBEsol": 0.97, "RPBE": 0.91}, {"member": "Σ5 (310)[001] symmetric tilt boundary", "r²SCAN": 1.3, "PBEsol": 1.28, "RPBE": 1.15}, {"member": "Σ3 (111)[1-10] symmetric tilt boundary", "note": "At the boundary its lowest form is Al on Ir and what that has displaced, which in r²SCAN is 0.10 eV under the lowest listed one with no antisite. For the Al interstitial, at the boundary: its lowest form has an atom on another element's site, and might come apart.", "r²SCAN": 1.01, "PBEsol": 1.02, "RPBE": 0.88}], "agreement": {"margin": 0.05, "all methods": {"on_each_member's_sign": {"agree": 3, "disagree": 0}, "on_each_pair's_order": {"agree": 2, "disagree": 0, "too_close_to_tell": 1}}, "PBEsol against r²SCAN": {"on_each_member's_sign": {"agree": 3, "disagree": 0}, "on_each_pair's_order": {"agree": 2, "disagree": 0, "too_close_to_tell": 1}, "mean_difference": 0.00667, "mean_absolute_difference_as_percent_of_the_mean_size": 1.8, "mean_absolute_difference_in_changes_between_members_as_percent_of_their_mean_size": 13.9}, "RPBE against r²SCAN": {"on_each_member's_sign": {"agree": 3, "disagree": 0}, "on_each_pair's_order": {"agree": 2, "disagree": 0, "too_close_to_tell": 1}, "mean_difference": -0.103, "mean_absolute_difference_as_percent_of_the_mean_size": 9.5, "mean_absolute_difference_in_changes_between_members_as_percent_of_their_mean_size": 33.3}}}, {"quantity": "segregation energy of the lowest state, in eV (negative where it's bound)", "methods_and_checks": ["r²SCAN forms and saddles in the DFT code, from a learned potential's search, with the other methods as single points on those structures, scaled to their own lattices. They're at 0 K, with one defect in a small periodic cell. Each migration barrier counts from the lowest state in its own cell, so a boundary that binds the mover can have a higher one than the crystal and still carry more. A migration barrier leaves out the cost of forming the defect. Antisites weren't sought beside a guest, while one of the host's own defects stands for any small group that was found with that atom less or more. Too few measurements could be compared to pass or fail our migration barriers in conducting compounds. The mean error of r²SCAN was 1.56 eV for 3 loosely measured activation energies of guests in films of TiN (205% of their size, with all of ours too high). Such measurements disagree widely, and a film may have open gaps between its grains. The perfect crystal's energy, from which a segregation energy counts, is corrected to a cell of 432 sites, by r²SCAN's change there, in every method. "], "members": [{"member": "Σ3 (112)[1-10] symmetric tilt boundary", "r²SCAN": -2.92, "PBEsol": -2.75, "RPBE": -2.58}, {"member": "Σ5 (310)[001] symmetric tilt boundary", "r²SCAN": -7.68, "PBEsol": -7.38, "RPBE": -6.83}, {"member": "Σ3 (111)[1-10] symmetric tilt boundary", "note": "At the boundary its lowest form is Al on Ir and what that has displaced, which in r²SCAN is 0.10 eV under the lowest listed one with no antisite. For the Al interstitial, at the boundary: its lowest form has an atom on another element's site, and might come apart.", "r²SCAN": -8.05, "PBEsol": -7.73, "RPBE": -7.13}], "agreement": {"margin": 0.05, "all methods": {"on_each_member's_sign": {"agree": 3, "disagree": 0}, "on_each_pair's_order": {"agree": 3, "disagree": 0}}, "PBEsol against r²SCAN": {"on_each_member's_sign": {"agree": 3, "disagree": 0}, "on_each_pair's_order": {"agree": 3, "disagree": 0}, "mean_difference": 0.263, "mean_absolute_difference_as_percent_of_the_mean_size": 4.2, "mean_absolute_difference_in_changes_between_members_as_percent_of_their_mean_size": 2.9}, "RPBE against r²SCAN": {"on_each_member's_sign": {"agree": 3, "disagree": 0}, "on_each_pair's_order": {"agree": 3, "disagree": 0}, "mean_difference": 0.703, "mean_absolute_difference_as_percent_of_the_mean_size": 11.3, "mean_absolute_difference_in_changes_between_members_as_percent_of_their_mean_size": 11.3}}}, {"quantity": "migration barrier in the easiest direction less the perfect crystal's, in eV", "methods_and_checks": ["r²SCAN forms and saddles in the DFT code, from a learned potential's search, with the other methods as single points on those structures, scaled to their own lattices. They're at 0 K, with one defect in a small periodic cell. Each migration barrier counts from the lowest state in its own cell, so a boundary that binds the mover can have a higher one than the crystal and still carry more. A migration barrier leaves out the cost of forming the defect. Antisites weren't sought beside a guest, while one of the host's own defects stands for any small group that was found with that atom less or more. Too few measurements could be compared to pass or fail our migration barriers in conducting compounds. The mean error of r²SCAN was 1.56 eV for 3 loosely measured activation energies of guests in films of TiN (205% of their size, with all of ours too high). Such measurements disagree widely, and a film may have open gaps between its grains."], "members": [{"member": "Σ3 (112)[1-10] symmetric tilt boundary", "r²SCAN": 0.36, "PBEsol": 0.46, "RPBE": 0.41}, {"member": "Σ5 (310)[001] symmetric tilt boundary", "r²SCAN": 0.72, "PBEsol": 0.77, "RPBE": 0.64}, {"member": "Σ3 (111)[1-10] symmetric tilt boundary", "note": "At the boundary its lowest form is Al on Ir and what that has displaced, which in r²SCAN is 0.10 eV under the lowest listed one with no antisite. For the Al interstitial, at the boundary: its lowest form has an atom on another element's site, and might come apart.", "r²SCAN": 0.42, "PBEsol": 0.51, "RPBE": 0.38}], "agreement": {"margin": 0.05, "all methods": {"on_each_member's_sign": {"agree": 3, "disagree": 0}, "on_each_pair's_order": {"agree": 2, "disagree": 0, "too_close_to_tell": 1}}, "PBEsol against r²SCAN": {"on_each_member's_sign": {"agree": 3, "disagree": 0}, "on_each_pair's_order": {"agree": 2, "disagree": 0, "too_close_to_tell": 1}, "mean_difference": 0.08, "mean_absolute_difference_as_percent_of_the_mean_size": 16.0, "mean_absolute_difference_in_changes_between_members_as_percent_of_their_mean_size": 13.9}, "RPBE against r²SCAN": {"on_each_member's_sign": {"agree": 3, "disagree": 0}, "on_each_pair's_order": {"agree": 2, "disagree": 0, "too_close_to_tell": 1}, "mean_difference": -0.0233, "mean_absolute_difference_as_percent_of_the_mean_size": 11.3, "mean_absolute_difference_in_changes_between_members_as_percent_of_their_mean_size": 36.1}}}, {"quantity": "activation energy of that mover's dilute flux in the easiest direction less the perfect crystal's, in eV (with the segregation energy counted)", "methods_and_checks": ["r²SCAN forms and saddles in the DFT code, from a learned potential's search, with the other methods as single points on those structures, scaled to their own lattices. They're at 0 K, with one defect in a small periodic cell. Each migration barrier counts from the lowest state in its own cell, so a boundary that binds the mover can have a higher one than the crystal and still carry more. A migration barrier leaves out the cost of forming the defect. Antisites weren't sought beside a guest, while one of the host's own defects stands for any small group that was found with that atom less or more. Too few measurements could be compared to pass or fail our migration barriers in conducting compounds. The mean error of r²SCAN was 1.56 eV for 3 loosely measured activation energies of guests in films of TiN (205% of their size, with all of ours too high). Such measurements disagree widely, and a film may have open gaps between its grains. The perfect crystal's energy, from which a segregation energy counts, is corrected to a cell of 432 sites, by r²SCAN's change there, in every method. "], "members": [{"member": "Σ3 (112)[1-10] symmetric tilt boundary", "r²SCAN": -2.56, "PBEsol": -2.29, "RPBE": -2.17}, {"member": "Σ5 (310)[001] symmetric tilt boundary", "r²SCAN": -6.97, "PBEsol": -6.62, "RPBE": -6.19}, {"member": "Σ3 (111)[1-10] symmetric tilt boundary", "note": "At the boundary its lowest form is Al on Ir and what that has displaced, which in r²SCAN is 0.10 eV under the lowest listed one with no antisite. For the Al interstitial, at the boundary: its lowest form has an atom on another element's site, and might come apart.", "r²SCAN": -7.63, "PBEsol": -7.22, "RPBE": -6.75}], "agreement": {"margin": 0.05, "all methods": {"on_each_member's_sign": {"agree": 3, "disagree": 0}, "on_each_pair's_order": {"agree": 3, "disagree": 0}}, "PBEsol against r²SCAN": {"on_each_member's_sign": {"agree": 3, "disagree": 0}, "on_each_pair's_order": {"agree": 3, "disagree": 0}, "mean_difference": 0.343, "mean_absolute_difference_as_percent_of_the_mean_size": 6.0, "mean_absolute_difference_in_changes_between_members_as_percent_of_their_mean_size": 2.8}, "RPBE against r²SCAN": {"on_each_member's_sign": {"agree": 3, "disagree": 0}, "on_each_pair's_order": {"agree": 3, "disagree": 0}, "mean_difference": 0.683, "mean_absolute_difference_as_percent_of_the_mean_size": 11.9, "mean_absolute_difference_in_changes_between_members_as_percent_of_their_mean_size": 9.7}}}]}